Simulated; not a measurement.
{"property": "binding of a point defect to a dislocation", "host": "Al", "host_structure": "fcc", "dislocation": "1/2⟨110⟩ 60° dislocation", "burgers_vector": "1/2⟨110⟩, 2.84 Å long", "line": "⟨110⟩", "glide_plane": "{111}", "defect": "W in place of Al", "series": ["Substitutes for Al, and its vacancy, at the 1/2⟨110⟩ 60° dislocation in Al, by defect", "W in place of Al at the dislocations of Al, by dislocation", "Substitutional W at the 1/2⟨110⟩ 60° dislocation in fcc elements, by host"], "definition": "The defect's energy in the perfect crystal less that at its best place found at the core, each over the same cell without it, so that a positive value means attraction. The defect is defined by the atoms added and removed, and may take any shape.", "cell": "A periodic cell of 630 atoms, 8.5 Å long along the line, has two straight dislocations of opposite sign. Each lies 24 Å from the nearest other, and the cell was strained to cancel its mean normal stresses across the line, which leaves shear stresses of up to 0.4 GPa. Like dislocations repeat every 43 Å on a glide plane, which makes a split or spread core narrower than a lone one. One dislocation takes the defect.", "method": "Plane-wave PAW DFT in our DFT code, at 0 K, with no vibrations or spin–orbit coupling. Every run has a cutoff of 330 eV (the middle of its fade, and below the program's default for many elements) and Gaussian smearing of 0.25 eV. PBEsol relaxed the structures, at its own lattice. The values in r²SCAN and RPBE are single points on those, scaled to each one's own volume. Each supercell's energy follows our DFT code's search for lower electronic states, magnetic ones included. The reference is a perfect supercell of 243 atoms with the same length along the line. Forces are under 0.02 eV/Å, with the atoms over 11 Å across the line from the defect held, on a 1×1×2 k-mesh that is shifted by a quarter step. Half-shifted meshes of 2×2×7 and 3×3×7 in the two cells, run from the same moments with no new search, change PBEsol's binding by +0.07 eV, which is added to each method's value. They also decide between places within 0.08 eV.", "search": "At the core the learned potential PET-MAD made 39 relaxations, from unlike sites and from random leaps. DFT relaxed 6 structures: the lowest of those and some sites picked for their strain or bonding. The perfect crystal was searched likewise, with 1 in DFT.", "known_errors": "This kind of calculation narrowly missed its check against measurements. r²SCAN gave 9 of 13 bindings within a factor of 1.5 (median error 18%), while H in Al, N in Fe, O in Ta and Ag in Al were 36 to 70% too weak. Differences between like cases had 13 of 16 signs right, but a median error of 53%, where 50% was allowed. That covers only the hosts Al, Fe, Ni, Cu, Ag, Ta and W. In a test with embedded-atom potentials, this cell bound a vacancy 15% more strongly in Al and 26% more strongly in Cu than a cell over twice as wide. In 5 DFT repeats, a line at least half as long again changed the binding by 0.015 eV (3%) on average. In 11 random cases, a search twice as wide and from another seed changed none by over 0.03 eV (3%). On nine bindings in Al, Cu, Mo and W, eight of them in smaller cells, r²SCAN in VASP differed by 0.012 eV (2%) on average, and by at most 0.035 eV (9%). On 27 in Al, Nb and Ta it differed by 0.029 eV (4%) on average, and most for Fe, whose moments differed too: by 0.12 eV (14%) in Ta, and by 0.23 eV in Nb, where our DFT code found no binding. In 58 tests of r²SCAN, PBEsol and RPBE on small cells, these settings gave forces within 0.5% of those at 600 eV with the default cores.", "doubts": ["Some of these results are doubtful; see the notes after them."], "binding_energy_eV": {"PBEsol": 0.0, "r²SCAN": -0.01, "RPBE": 0.0}, "agreement": "At least one is within 0.03 eV of zero, so the sign is unsure. They span 0.01 eV, or 300% of their mean size.", "by_place": {"about": "PBEsol's binding at each unlike place that it relaxed, on the relaxations' mesh, plus the finer meshes' change of the best place's binding. So the other rows can be 0.1 eV off.", "columns": ["x from the core's middle (Å)", "y", "the clean site's volume (% over the crystal's)", "nearest atoms", "binding (eV)"], "rows": [[-0.3, -1.0, -1.8, "12 Al at 2.67–3.02 Å", 0.0], [6.2, -12.6, -0.1, "12 Al at 2.76–2.79 Å", 0.04, "between the dislocations"], [-1.8, -3.4, -2.6, "12 Al at 2.71–2.82 Å", -0.01], [-2.6, -1.1, -2.3, "11 Al at 2.67–2.79 Å", -0.03], [2.0, -0.9, -1.1, "12 Al at 2.67–2.87 Å", -0.04], [-2.9, 1.4, 8.2, "12 Al at 2.70–2.94 Å", -0.37]]}, "structures_in_PBEsol": {"about": "Of the main states. Atoms are given in Å from the guest, with z along the line, and at the core y normal to {111}. The crystal's nearest neighbours are 2.84 Å apart. A Löwdin charge depends on its basis, and suits only a comparison of the two places.", "clean_core": {"atoms_unlike_the_crystal's_by_common_neighbour_analysis_in_2.84_ang_of_line": {"hcp": 4, "other": 4}}, "at_the_core": {"ang_from_the_core's_middle": 1.0, "side": "the extra half-plane's (compressed)", "clean_site's_Voronoi_volume_percent_over_the_crystal's": -1.8, "nearest_atoms": "12 Al at 2.67–3.02 Å", "ang_off_its_site": 0.06, "host_atoms_that_moved_over_0.3_bonds": 0, "Lowdin_charge_e": 0.05, "moment_added_to_the_cell_muB": 0.0, "atoms": ["W 0.00 0.00 0.00", "Al -2.28 -0.06 -1.39", "Al 2.35 0.00 1.30", "Al 0.56 2.28 -1.31", "Al -2.27 -0.08 1.44", "Al 2.33 0.02 -1.43", "Al 0.02 -0.09 2.76", "Al 0.00 -0.04 -2.78", "Al 0.55 2.27 1.51", "Al 0.83 -2.33 1.29", "Al -1.53 -2.34 -0.05", "Al 0.82 -2.31 -1.47", "Al -1.99 2.26 0.10", "Al -1.56 -2.45 2.81", "Al 3.25 -2.41 -0.19", "Al 3.29 2.38 0.25", "Al -1.55 -2.44 -2.91"]}, "in_the_perfect_crystal": {"nearest_atoms": "12 Al at 2.77–2.78 Å", "ang_off_its_site": 0.0, "host_atoms_that_moved_over_0.3_bonds": 0, "Lowdin_charge_e": 0.05, "moment_added_to_the_cell_muB": 0.0, "atoms": ["W 0.00 0.00 0.00", "Al 1.60 2.26 0.00", "Al -1.60 -2.26 0.00", "Al 2.40 0.01 -1.39", "Al -2.40 -0.01 1.39", "Al -0.80 2.26 1.40", "Al -2.40 -0.01 -1.39", "Al 2.40 0.01 1.39", "Al 0.80 -2.26 -1.40", "Al -0.80 2.26 -1.40", "Al 0.80 -2.26 1.40", "Al 0.00 0.00 2.78", "Al 0.00 0.00 -2.78", "Al 1.66 2.35 -2.86", "Al -1.66 -2.35 2.86", "Al 3.32 -2.34 0.00", "Al -3.32 2.34 0.00", "Al -1.66 -2.35 -2.86", "Al 1.66 2.35 2.86"]}}, "notes_on_the_results": {"doubts": ["The defect is hardly bound or is repelled, so the value is only that of the best place tried, 1 Å from the core's middle, and would tend to zero farther out."]}, "run_times": ["PBEsol relaxation of the host alone in the dipole's cell, with a search for lower electronic states, in our DFT code (630 atoms): 513 s on 32 vCPUs (AMD EPYC).", "a search of a defect's sites and shapes, with the learned potential PET-MAD, 2 runs (243 to 630 atoms): 103 to 209 s each on 16 vCPUs (AMD EPYC, Intel Xeon).", "PBEsol relaxation of the defect in the dipole's cell, with a search for lower electronic states, in our DFT code, 6 runs (630 atoms): 37 to 44 s each on one H100.", "PBEsol single point of the host alone in the dipole's cell, on a finer mesh, in our DFT code (630 atoms): 22 s on one H100.", "PBEsol single point of the defect in the dipole's cell, on a finer mesh, in our DFT code, 3 runs (630 atoms): 26 s each on one H100.", "r²SCAN single point of the defect in the dipole's cell, with a search for lower electronic states, in our DFT code (630 atoms): 44 s on one H100.", "r²SCAN single point of the host alone in the dipole's cell, with a search for lower electronic states, in our DFT code (630 atoms): 591 s on 32 vCPUs (AMD EPYC).", "RPBE single point of the defect in the dipole's cell, with a search for lower electronic states, in our DFT code (630 atoms): 32 s on one H100.", "RPBE single point of the host alone in the dipole's cell, with a search for lower electronic states, in our DFT code (630 atoms): 409 s on 32 vCPUs (AMD EPYC).", "PBEsol relaxation of the host alone in the perfect supercell, with a search for lower electronic states, in our DFT code (243 atoms): 136 s on 8 vCPUs (AMD EPYC).", "PBEsol relaxation of the defect in the perfect supercell, with a search for lower electronic states, in our DFT code (243 atoms): 13 s on one H100.", "PBEsol single point of the host alone in the perfect supercell, on a finer mesh, in our DFT code (243 atoms): 67 s on 32 vCPUs (AMD EPYC).", "PBEsol single point of the defect in the perfect supercell, on a finer mesh, in our DFT code (243 atoms): 11 s on one H100.", "r²SCAN single point of the defect in the perfect supercell, with a search for lower electronic states, in our DFT code (243 atoms): 12 s on one H100.", "r²SCAN single point of the host alone in the perfect supercell, with a search for lower electronic states, in our DFT code (243 atoms): 176 s on 8 vCPUs (AMD EPYC).", "RPBE single point of the defect in the perfect supercell, with a search for lower electronic states, in our DFT code (243 atoms): 10 s on one H100.", "RPBE single point of the host alone in the perfect supercell, with a search for lower electronic states, in our DFT code (243 atoms): 156 s on 8 vCPUs (AMD EPYC)."]}